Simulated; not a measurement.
{"series": "added HCl, on bare hexagonal La₂O₃(0001)", "what_changes": "the coverage", "about": "These values are gathered from the members' own records, and the series may have further members that aren't given here. A pair of members is compared in the methods that have both. The methods disagree on it if two put it in opposite orders, each by more than any stated margin, and it's otherwise too close to tell if one is within that margin. Signs are counted likewise. A percentage is null where the mean size is within the margin. Agreement between methods doesn't show that they're right.", "quantities": [{"quantity": "the mean energy of HCl(g) → HCl(surface, split or whole), in eV", "methods_and_checks": ["r²SCAN+rVV10, on the lowest structures that a search on learned potentials and DFT's relaxations found. A mean or a change counts from the starting surface. RPBE, rev-vdW-DF2 and HSE06 are single points on the r²SCAN+rVV10 structures and lattice, and of those only rev-vdW-DF2 has dispersion. The cell keeps the untreated lattice, so a modified layer can be strained. Energies have no zero-point, thermal or spin–orbit terms, and none is a barrier. These values haven't been checked against measurements."], "members": [{"member": "0.8 per nm², or 1/9 for each (1×1) cell of the unreconstructed face", "note": "The added atoms lie on the surface, and break none of its back bonds. Still whole: 0 of the 1 HCl. New bonds among the surface's own atoms: 1 La–O.", "r²SCAN+rVV10": -1.98, "RPBE": -1.25, "rev-vdW-DF2": -1.71, "HSE06": -1.81}, {"member": "1.7 per nm², or 2/9 for each (1×1) cell of the unreconstructed face", "note": "The added atoms lie on the surface, and break none of its back bonds. Still whole: 0 of the 2 HCl. New bonds among the surface's own atoms: 3 La–O.", "r²SCAN+rVV10": -2.1, "RPBE": -1.31, "rev-vdW-DF2": -1.82, "HSE06": -1.93}, {"member": "3.3 per nm², or 4/9 for each (1×1) cell of the unreconstructed face", "note": "Back bonds broken in the cell: 23. Added atoms that lie beneath a neighbour, other than H on N, O or a halogen: 0. Atoms other than H, N, O, S and halogens that lie over 1.2 Å from the starting places that they best match: 9 La (up to 2.3 Å). With so many moved, another matching of the atoms could give far fewer broken and new bonds. Still whole: 0 of the 4 HCl. New bonds among the surface's own atoms: 10 La–O.", "r²SCAN+rVV10": -2.47, "RPBE": -2.05, "rev-vdW-DF2": -2.25, "HSE06": -2.54}, {"member": "5.8 per nm², or 7/9 for each (1×1) cell of the unreconstructed face", "note": "Back bonds broken in the cell: 30. Added atoms that lie beneath a neighbour, other than H on N, O or a halogen: 2. Atoms other than H, N, O, S and halogens that lie over 1.2 Å from the starting places that they best match: 9 La (up to 3.6 Å; 2 lifted by over 1.5 Å, and at most 3.0). With so many moved, another matching of the atoms could give far fewer broken and new bonds. Still whole: 0 of the 7 HCl. New bonds among the surface's own atoms: 12 La–O.", "r²SCAN+rVV10": -2.27, "RPBE": -1.76, "rev-vdW-DF2": -2.05, "HSE06": -2.21}, {"member": "7.5 per nm², or 1 for each (1×1) cell of the unreconstructed face", "note": "Back bonds broken in the cell: 28. Added atoms that lie beneath a neighbour, other than H on N, O or a halogen: 3. Atoms other than H, N, O, S and halogens that lie over 1.2 Å from the starting places that they best match: 9 La (up to 3.0 Å; 4 lifted by over 1.5 Å, and at most 2.2). With so many moved, another matching of the atoms could give far fewer broken and new bonds. Still whole: 0 of the 9 HCl. New bonds among the surface's own atoms: 7 La–O.", "r²SCAN+rVV10": -2.25, "RPBE": -1.64, "rev-vdW-DF2": -2.01, "HSE06": -2.11}, {"member": "11.6 per nm², or 14/9 for each (1×1) cell of the unreconstructed face", "note": "Back bonds broken in the cell: 34. Added atoms that lie beneath a neighbour, other than H on N, O or a halogen: 6. Atoms other than H, N, O, S and halogens that lie over 1.2 Å from the starting places that they best match: 9 La (up to 4.8 Å; 9 lifted by over 1.5 Å, and at most 4.4). With so many moved, another matching of the atoms could give far fewer broken and new bonds. Still whole: 0 of the 14 HCl. New bonds among the surface's own atoms: 5 La–O. The added atoms have parted a group of 23 of its own atoms from the rest, so which atom came from where is unsure.", "r²SCAN+rVV10": -2.09, "RPBE": -1.54, "rev-vdW-DF2": -1.87, "HSE06": -1.96}], "agreement": {"margin": 0.03, "all methods": {"on_each_member's_sign": {"agree": 6, "disagree": 0}, "on_each_pair's_order": {"agree": 13, "disagree": 0, "too_close_to_tell": 2}}, "RPBE against r²SCAN+rVV10": {"on_each_member's_sign": {"agree": 6, "disagree": 0}, "on_each_pair's_order": {"agree": 13, "disagree": 0, "too_close_to_tell": 2}, "mean_difference": 0.602, "mean_absolute_difference_as_percent_of_the_mean_size": 27.4, "mean_absolute_difference_in_changes_between_members_as_percent_of_their_mean_size": 81.8}, "rev-vdW-DF2 against r²SCAN+rVV10": {"on_each_member's_sign": {"agree": 6, "disagree": 0}, "on_each_pair's_order": {"agree": 13, "disagree": 0, "too_close_to_tell": 2}, "mean_difference": 0.242, "mean_absolute_difference_as_percent_of_the_mean_size": 11.0, "mean_absolute_difference_in_changes_between_members_as_percent_of_their_mean_size": 15.0}, "HSE06 against r²SCAN+rVV10": {"on_each_member's_sign": {"agree": 6, "disagree": 0}, "on_each_pair's_order": {"agree": 13, "disagree": 0, "too_close_to_tell": 2}, "mean_difference": 0.1, "mean_absolute_difference_as_percent_of_the_mean_size": 5.6, "mean_absolute_difference_in_changes_between_members_as_percent_of_their_mean_size": 49.0}}}, {"quantity": "the rise of the vacuum level over the slab's inside, in eV", "methods_and_checks": [{"for": ["0.8 per nm², or 1/9 for each (1×1) cell of the unreconstructed face", "1.7 per nm², or 2/9 for each (1×1) cell of the unreconstructed face"], "about": "r²SCAN+rVV10, on the lowest structures that a search on learned potentials and DFT's relaxations found. A mean or a change counts from the starting surface. RPBE, rev-vdW-DF2 and HSE06 are single points on the r²SCAN+rVV10 structures and lattice, and of those only rev-vdW-DF2 has dispersion. The cell keeps the untreated lattice, so a modified layer can be strained. Energies have no zero-point, thermal or spin–orbit terms, and none is a barrier. These values haven't been checked against measurements."}, {"for": ["3.3 per nm², or 4/9 for each (1×1) cell of the unreconstructed face", "5.8 per nm², or 7/9 for each (1×1) cell of the unreconstructed face", "7.5 per nm², or 1 for each (1×1) cell of the unreconstructed face", "11.6 per nm², or 14/9 for each (1×1) cell of the unreconstructed face"], "about": "r²SCAN+rVV10, on the lowest structures that a search on learned potentials and DFT's relaxations found. A mean or a change counts from the starting surface. RPBE, rev-vdW-DF2 and HSE06 are single points on the r²SCAN+rVV10 structures and lattice, and of those only rev-vdW-DF2 has dispersion. The cell keeps the untreated lattice, so a modified layer can be strained. Energies have no zero-point, thermal or spin–orbit terms, and none is a barrier. These values haven't been checked against measurements. A rebuilt layer's shift of levels depends on the structure that its search ended in, which all the methods share. In 76 such layers a second search moved it by a mean 22% (0.24 eV) in r²SCAN+rVV10, and by up to 2 eV, with a change of sign. It moved 78 plain overlayers' shifts by a mean 4%, and seven of those by 0.05 to 0.5 eV."}], "members": [{"member": "0.8 per nm², or 1/9 for each (1×1) cell of the unreconstructed face", "r²SCAN+rVV10": 0.43, "RPBE": 0.44, "rev-vdW-DF2": 0.4, "HSE06": 0.43}, {"member": "1.7 per nm², or 2/9 for each (1×1) cell of the unreconstructed face", "r²SCAN+rVV10": 0.38, "RPBE": 0.41, "rev-vdW-DF2": 0.35, "HSE06": 0.37}, {"member": "3.3 per nm², or 4/9 for each (1×1) cell of the unreconstructed face", "r²SCAN+rVV10": -0.38, "RPBE": -0.25, "rev-vdW-DF2": -0.39, "HSE06": -0.46}, {"member": "5.8 per nm², or 7/9 for each (1×1) cell of the unreconstructed face", "r²SCAN+rVV10": 0.06, "RPBE": 0.17, "rev-vdW-DF2": 0.04, "HSE06": 0.01}, {"member": "7.5 per nm², or 1 for each (1×1) cell of the unreconstructed face", "r²SCAN+rVV10": 0.73, "RPBE": 0.8, "rev-vdW-DF2": 0.67, "HSE06": 0.7}, {"member": "11.6 per nm², or 14/9 for each (1×1) cell of the unreconstructed face", "r²SCAN+rVV10": 1.73, "RPBE": 1.74, "rev-vdW-DF2": 1.62, "HSE06": 1.77}], "agreement": {"margin": 0.03, "all methods": {"on_each_member's_sign": {"agree": 5, "disagree": 0, "too_close_to_tell": 1}, "on_each_pair's_order": {"agree": 14, "disagree": 0, "too_close_to_tell": 1}}, "RPBE against r²SCAN+rVV10": {"on_each_member's_sign": {"agree": 6, "disagree": 0}, "on_each_pair's_order": {"agree": 14, "disagree": 0, "too_close_to_tell": 1}, "mean_difference": 0.06, "mean_absolute_difference_as_percent_of_the_mean_size": 9.7, "mean_absolute_difference_in_changes_between_members_as_percent_of_their_mean_size": 7.5}, "rev-vdW-DF2 against r²SCAN+rVV10": {"on_each_member's_sign": {"agree": 6, "disagree": 0}, "on_each_pair's_order": {"agree": 15, "disagree": 0}, "mean_difference": -0.0433, "mean_absolute_difference_as_percent_of_the_mean_size": 7.0, "mean_absolute_difference_in_changes_between_members_as_percent_of_their_mean_size": 4.9}, "HSE06 against r²SCAN+rVV10": {"on_each_member's_sign": {"agree": 5, "disagree": 0, "too_close_to_tell": 1}, "on_each_pair's_order": {"agree": 15, "disagree": 0}, "mean_difference": -0.0217, "mean_absolute_difference_as_percent_of_the_mean_size": 5.7, "mean_absolute_difference_in_changes_between_members_as_percent_of_their_mean_size": 6.1}}}, {"quantity": "the energy to take off H₂O(g), in eV", "methods_and_checks": ["r²SCAN+rVV10. Each value is one local removal from the lowest structure that a search found, with ligands from within 5 Å. What stays behind was only relaxed, so a value is an upper bound, and can jump by several eV between members with the atom that was within reach and how well its hole heals. All the methods share those structures, so their agreement doesn't make such a jump a trend in etching. None has been checked against a measurement. RPBE, rev-vdW-DF2 and HSE06 are single points on the r²SCAN+rVV10 structures and lattice, and of those only rev-vdW-DF2 has dispersion. The cell keeps the untreated lattice, so a modified layer can be strained. Energies have no zero-point, thermal or spin–orbit terms, and none is a barrier."], "members": [{"member": "1.7 per nm², or 2/9 for each (1×1) cell of the unreconstructed face", "note": "Bonds cut: 4 La–O and 2 O–H. It had none of its 2 ligands, and took 2 from other atoms.", "r²SCAN+rVV10": 1.51, "RPBE": 0.86, "rev-vdW-DF2": 1.32, "HSE06": 1.32}, {"member": "3.3 per nm², or 4/9 for each (1×1) cell of the unreconstructed face", "note": "Bonds cut: 3 La–O and 1 O–H. It had 1 of its 2 ligands, and took 1 from other atoms. With the rest in its lowest known form it would be 1.86 eV in r²SCAN+rVV10.", "r²SCAN+rVV10": 2.54, "RPBE": 1.71, "rev-vdW-DF2": 2.3, "HSE06": 2.2}, {"member": "5.8 per nm², or 7/9 for each (1×1) cell of the unreconstructed face", "note": "Bonds cut: 2 La–O and 1 O–H. It had 1 of its 2 ligands, and took 1 from other atoms.", "r²SCAN+rVV10": 1.39, "RPBE": 0.7, "rev-vdW-DF2": 1.22, "HSE06": 1.13}, {"member": "7.5 per nm², or 1 for each (1×1) cell of the unreconstructed face", "note": "Bonds cut: 2 O–H and 3 La–O. It had none of its 2 ligands, and took 2 from other atoms.", "r²SCAN+rVV10": 1.88, "RPBE": 1.16, "rev-vdW-DF2": 1.68, "HSE06": 1.6}, {"member": "11.6 per nm², or 14/9 for each (1×1) cell of the unreconstructed face", "note": "Bonds cut: 2 La–O and 1 O–H. It had 1 of its 2 ligands, and took 1 from other atoms.", "r²SCAN+rVV10": 1.43, "RPBE": 0.68, "rev-vdW-DF2": 1.26, "HSE06": 1.04}], "agreement": {"margin": 0.03, "all methods": {"on_each_member's_sign": {"agree": 5, "disagree": 0}, "on_each_pair's_order": {"agree": 9, "disagree": 1}}, "RPBE against r²SCAN+rVV10": {"on_each_member's_sign": {"agree": 5, "disagree": 0}, "on_each_pair's_order": {"agree": 9, "disagree": 0, "too_close_to_tell": 1}, "mean_difference": -0.728, "mean_absolute_difference_as_percent_of_the_mean_size": 41.6, "mean_absolute_difference_in_changes_between_members_as_percent_of_their_mean_size": 15.3}, "rev-vdW-DF2 against r²SCAN+rVV10": {"on_each_member's_sign": {"agree": 5, "disagree": 0}, "on_each_pair's_order": {"agree": 10, "disagree": 0}, "mean_difference": -0.194, "mean_absolute_difference_as_percent_of_the_mean_size": 11.1, "mean_absolute_difference_in_changes_between_members_as_percent_of_their_mean_size": 6.2}, "HSE06 against r²SCAN+rVV10": {"on_each_member's_sign": {"agree": 5, "disagree": 0}, "on_each_pair's_order": {"agree": 9, "disagree": 1}, "mean_difference": -0.292, "mean_absolute_difference_as_percent_of_the_mean_size": 16.7, "mean_absolute_difference_in_changes_between_members_as_percent_of_their_mean_size": 17.5}}}, {"quantity": "the energy to take off LaCl₃(g), in eV", "methods_and_checks": ["r²SCAN+rVV10. Each value is one local removal from the lowest structure that a search found, with ligands from within 5 Å. What stays behind was only relaxed, so a value is an upper bound, and can jump by several eV between members with the atom that was within reach and how well its hole heals. All the methods share those structures, so their agreement doesn't make such a jump a trend in etching. None has been checked against a measurement. RPBE, rev-vdW-DF2 and HSE06 are single points on the r²SCAN+rVV10 structures and lattice, and of those only rev-vdW-DF2 has dispersion. The cell keeps the untreated lattice, so a modified layer can be strained. Energies have no zero-point, thermal or spin–orbit terms, and none is a barrier."], "members": [{"member": "3.3 per nm², or 4/9 for each (1×1) cell of the unreconstructed face", "note": "Bonds cut: 4 La–O and 8 La–Cl. It had 1 of its 3 ligands, and took 2 from other atoms.", "r²SCAN+rVV10": 8.39, "RPBE": 5.43, "rev-vdW-DF2": 7.69, "HSE06": 7.03}, {"member": "5.8 per nm², or 7/9 for each (1×1) cell of the unreconstructed face", "note": "Bonds cut: 3 La–O and 7 La–Cl. It had 3 of its 3 ligands already. With the rest in its lowest known form it would be 6.17 eV in r²SCAN+rVV10.", "r²SCAN+rVV10": 7.52, "RPBE": 4.22, "rev-vdW-DF2": 6.82, "HSE06": 5.92}, {"member": "7.5 per nm², or 1 for each (1×1) cell of the unreconstructed face", "note": "Bonds cut: 3 La–O and 7 La–Cl. It had 3 of its 3 ligands already.", "r²SCAN+rVV10": 7.1, "RPBE": 4.06, "rev-vdW-DF2": 6.49, "HSE06": 5.7}, {"member": "11.6 per nm², or 14/9 for each (1×1) cell of the unreconstructed face", "note": "Bonds cut: 3 La–O and 6 La–Cl. It had 3 of its 3 ligands already. With the rest in its lowest known form it would be 5.10 eV in r²SCAN+rVV10.", "r²SCAN+rVV10": 6.26, "RPBE": 3.38, "rev-vdW-DF2": 5.69, "HSE06": 4.82}], "agreement": {"margin": 0.03, "all methods": {"on_each_member's_sign": {"agree": 4, "disagree": 0}, "on_each_pair's_order": {"agree": 6, "disagree": 0}}, "RPBE against r²SCAN+rVV10": {"on_each_member's_sign": {"agree": 4, "disagree": 0}, "on_each_pair's_order": {"agree": 6, "disagree": 0}, "mean_difference": -3.04, "mean_absolute_difference_as_percent_of_the_mean_size": 41.6, "mean_absolute_difference_in_changes_between_members_as_percent_of_their_mean_size": 19.7}, "rev-vdW-DF2 against r²SCAN+rVV10": {"on_each_member's_sign": {"agree": 4, "disagree": 0}, "on_each_pair's_order": {"agree": 6, "disagree": 0}, "mean_difference": -0.645, "mean_absolute_difference_as_percent_of_the_mean_size": 8.8, "mean_absolute_difference_in_changes_between_members_as_percent_of_their_mean_size": 7.0}, "HSE06 against r²SCAN+rVV10": {"on_each_member's_sign": {"agree": 4, "disagree": 0}, "on_each_pair's_order": {"agree": 6, "disagree": 0}, "mean_difference": -1.45, "mean_absolute_difference_as_percent_of_the_mean_size": 19.8, "mean_absolute_difference_in_changes_between_members_as_percent_of_their_mean_size": 11.2}}}]}